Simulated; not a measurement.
{"material": "P-6m2 NbN(10-11) on Pnma GeS(100)", "family": "metals on semiconductors and insulators", "design": {"substrate": "GeS", "film": "NbN P-6m2", "fit": 1}, "method": "One abrupt interface between two stoichiometric slabs in vacuum, at 0 K, with the film strained to the substrate. Indices are on the axes of each space group's standard setting. Each crystal was relaxed beforehand in r²SCAN+rVV10 in VASP. The learned potential PET-MAD ranked its faces and endings, and with D3 chose the arrangement, and but for magnetic metals and some other magnets set the film's thinning and inner displacements and each slab's far face, which DFT holds as they are. r²SCAN+rVV10 in our DFT code (PAW, 480 eV, dipole correction) relaxed up to 6 Å on each side of the interface, and the same atoms of each slab alone, for up to three pairs of endings. The values are those of the pair with the highest work of separation less the cost of its two cuts, which is the potential's less what the bare slabs gain in DFT. Band edges are those of the unstrained bulk crystals in HSE06, plus any spin–orbit shift from r²SCAN in VASP, lined up by the atoms' potentials in each slab's middle, and followed to the interface along any field there.", "check_against_measurements": {"summary": "The barriers were compared with published measurements on 249 pairs, whatever face was measured and with a pair's two barriers related by its measured gap, and were 0.45 eV off for electrons and 0.53 for holes (root mean square), with the largest misses on wide gaps. Their differences between two substrates under one metal beat predicting none, though for electrons only narrowly without the gaps of over 5 eV, but those between two metals on one substrate didn't: they were 0.44 eV off against 0.38, though 70% of those measured at 0.2 eV or more had the right sign. The works were compared with those of 62 pairs, mostly from liquid drops on ceramics or glass and then raised by 28% (the median by which the solid metals' calculated surface energies exceed their liquids' measured surface tensions), and were 0.76 J/m² too high on average, most of all on nitrides, SiC and diamond, and their differences were worse than predicting none (1.04 against 0.54 J/m²). The dipole is unchecked. Where two metals' barriers were calculated to differ by 0.65 eV or more, the measured difference was typically a third of that, so a ranking of metals is the calculation's, and may not hold in real contacts. The 25 electron barriers that were calculated at 0.6 eV or less, with 1.5 eV or more for holes, were 0.5 eV too low on average. About a fifth of the library was added after this comparison: most of its magnets, ordered alloys and semimetals, every crystal of over 24 atoms, and those with Pr, Nd or a noble gas. Eleven electron barriers with those metals, seven of them Cr's, were then 0.77 eV off, or 0.43 without Cr on BN, which was 2.2 eV too low. Three more were stopped unfinished.", "properties": {"electron barrier": {"bar": "missed, with an error in a change of substrate of 0.63 eV, against a bar of 0.40 and 1.31 for predicting no change", "least_change_taken_as_resolved": "0.65 eV"}, "hole barrier": {"bar": "missed, with an error in a change of substrate of 0.80 eV, against a bar of 0.40 and 1.71 for predicting no change", "least_change_taken_as_resolved": "0.8 eV"}}, "failed": {"a barrier's change between two metals on one substrate": "an error of 0.44 eV, against a bar of 0.40 and 0.38 for predicting no change", "work of separation": "an error in a change of 1.04 J/m², against a bar of 0.45 and 0.54 for predicting no change"}}, "known_limit": "Against measurements of liquid metals on crystals with a gap, this method's works of separation did worse than predicting no change. They are those of ideal, clean faces, and can be many times the measured ones, above all on diamond, SiC and nitrides.", "warnings": ["Nothing tests how far the two crystals would react in time, or whether this interface could be grown. Other faces, endings or oxygen contents can give very different values."], "caution": "Some of these results are doubtful; see the notes after them.", "substrate": {"formula": "GeS", "space_group": "Pnma", "lattice_lengths_A": [10.519, 3.602, 4.409], "face": "(100)", "cells_in_the_ending": 1, "outer_planes_before_relaxing": "GeS, GeS at 2.5 Å", "on_the_relaxed_bare_face": "each element's outermost atom lies at a depth of 0.0 Å for Ge and 0.3 Å for S", "hse06_gap_eV": 1.69, "r2scan_rvv10_gap_without_spin_orbit_coupling_eV": 1.3, "spin_orbit_coupling_included": true, "bare_ionisation_energy_eV": 5.16, "bare_electron_affinity_eV": 3.47}, "film": {"formula": "NbN", "space_group": "P-6m2", "lattice_lengths_A": [2.948, 2.948, 2.873], "face": "(10-11)", "cells_in_the_ending": 1, "outer_planes_before_relaxing": "Nb, N at 0.3 Å, Nb at 1.9 Å, N at 2.2 Å", "on_the_relaxed_bare_face": "each element's outermost atom lies at a depth of 0.0 Å for Nb and 0.3 Å for N", "note": "The lattice lengths are the unstrained crystal's, and the bare levels the strained film's.", "bare_work_function_eV": 3.59}, "fit": "7 cells of NbN(10-11) on 5 of GeS(100), with [1-543] along [02-1], in 79.4 Å² and 198 atoms; the film is strained by +1.9% and −1.7% in the plane and +0.1% along its normal", "values": {"electron_barrier_eV": 0.07, "hole_barrier_eV": 1.62, "work_of_separation_J_per_m2": 2.28, "shortest_distance_across_A": 2.37, "interface_dipole_eV": 0.04}, "standard_errors": {"electron_barrier_eV": 0.2, "hole_barrier_eV": 0.2, "interface_dipole_eV": 0.2}, "definitions": {"electron_barrier_eV": "The substrate's conduction edge less the Fermi level.", "hole_barrier_eV": "The Fermi level less the substrate's valence edge.", "work_of_separation_J_per_m2": "The energy to part the interface into two relaxed slabs, with the film still strained.", "shortest_distance_across_A": "The shortest distance between an atom of the substrate and one of the film.", "interface_dipole_eV": "How far joining raises the film's levels against the substrate's, from where a common vacuum level puts them.", "standard_errors": "Rough allowances for tied endings, a field in a slab, charge in r²SCAN's bands or a semimetal's gap on the k-mesh. They aren't statistical, and leave out the method's own error."}, "search": ["the learned potential PET-MAD, with D3's dispersion, relaxed 32 placings, and has a work of separation of 2.35 J/m² for this one", "GeS ends, before relaxing and in one cell of its face, in GeS, GeS at 2.5 Å", "NbN ends, before relaxing and in one cell of its face, in Nb, N at 0.3 Å, Nb at 1.9 Å, N at 2.2 Å"], "other_endings": [], "bonding": "shortest distance across 2.37 Å (N–Ge, the film's atom first); contacts within 1.17 times their covalent radii and 0.7 Å of both atoms' shortest: Nb–S 12.6 per nm² at 2.46–2.89 Å, Nb–Ge 11.3 per nm² at 2.64–3.02 Å", "structure": {"cell_A": [[-7.204, 4.409, 0.0], [-3.602, -8.819, 0.0], [0.0, 0.0, 51.2]], "symbols": "Ge S S Ge Ge S S Ge Ge S S Ge Ge S S Ge Ge S S Ge Ge S S Ge Ge S S Ge Ge S S Ge Ge S S Ge Ge S S Ge Ge S S Ge Ge S S Ge Ge S S Ge Ge S S Ge Ge S S Ge Ge S S Ge Ge S S Ge Ge S S Ge Ge S S Ge Ge S S Ge Ge S S Ge Ge S S Ge Ge S S Ge Ge S S Ge Ge S S Ge N Nb N Nb N Nb N Nb N Nb N Nb N Nb N Nb N Nb N Nb N Nb N Nb N Nb N Nb N Nb N Nb N Nb N Nb N Nb N Nb N Nb N Nb N Nb N Nb N Nb N Nb N Nb N Nb N Nb N Nb N Nb N Nb N Nb N Nb N Nb N Nb N Nb N Nb N Nb N Nb N Nb N Nb N Nb N Nb N Nb N Nb N Nb N Nb N Nb", "substrate_atoms": 100, "positions_from_the_learned_potential_A": [[-4.5, -1.76, 6.87], [-6.3, -0.16, 7.18], [-4.5, -2.35, 9.22], [-6.3, -3.95, 9.52], [-4.5, -0.58, 12.24], [-6.3, -2.17, 12.53], [-4.5, -4.38, 14.6], [-6.3, -2.78, 14.9], [-4.5, -1.63, 17.5], [-6.3, -0.03, 17.79], [-4.5, -2.24, 19.86], [-6.3, -3.83, 20.16], [-4.5, -0.58, 22.76], [-6.3, -2.17, 23.05], [-4.5, -4.38, 25.12], [-6.3, -2.78, 25.42], [-4.55, -1.69, 28.06], [-6.31, -0.1, 28.5], [-4.37, -2.07, 30.69], [-5.44, -4.23, 30.61], [-4.5, 2.65, 6.87], [-9.9, -4.57, 7.18], [-4.5, 2.06, 9.22], [-6.3, 0.46, 9.52], [-8.1, -4.99, 12.24], [-6.3, 2.24, 12.53], [-4.5, 0.03, 14.6], [-6.3, 1.63, 14.9], [-8.1, -6.03, 17.5], [-9.91, -4.44, 17.79], [-4.5, 2.17, 19.86], [-6.3, 0.58, 20.16], [-8.1, -4.99, 22.76], [-6.3, 2.24, 23.05], [-4.5, 0.03, 25.12], [-6.3, 1.63, 25.42], [-8.24, -5.91, 27.9], [-10.04, -4.28, 28.18], [-4.68, 2.66, 30.31], [-6.94, 0.2, 31.05], [-0.9, -1.76, 6.87], [-2.7, -0.16, 7.18], [-8.1, 2.06, 9.22], [-2.7, -3.95, 9.52], [-0.9, -0.58, 12.24], [-2.7, -2.17, 12.53], [-8.1, 0.03, 14.6], [-2.7, -2.78, 14.9], [-0.9, -1.63, 17.5], [-2.7, -0.03, 17.79], [-8.1, 2.17, 19.86], [-2.7, -3.83, 20.16], [-0.9, -0.58, 22.76], [-2.7, -2.17, 23.05], [-8.1, 0.03, 25.12], [-2.7, -2.78, 25.42], [-0.94, -1.66, 28.32], [-2.85, -0.06, 28.24], [-0.84, -1.97, 30.72], [-3.1, -4.92, 30.7], [-4.5, -6.17, 6.87], [-6.3, -4.57, 7.18], [-4.5, -6.76, 9.22], [-2.7, 0.46, 9.52], [-4.5, -4.99, 12.24], [-6.3, -6.58, 12.53], [-0.9, 0.03, 14.6], [-2.7, 1.63, 14.9], [-4.5, -6.03, 17.5], [-6.3, -4.44, 17.79], [-4.5, -6.64, 19.86], [-2.7, 0.58, 20.16], [-4.5, -4.99, 22.76], [-6.3, -6.58, 23.05], [-0.9, 0.03, 25.12], [-2.7, 1.63, 25.42], [-4.51, -5.81, 27.43], [-6.25, -4.44, 28.28], [-5.03, -7.36, 30.66], [-3.47, 0.58, 30.41], [-8.11, -1.76, 6.87], [-2.7, -4.57, 7.18], [-8.1, -2.35, 9.22], [-9.9, -3.95, 9.52], [-8.1, -0.58, 12.24], [-2.7, -6.58, 12.53], [-8.1, -4.38, 14.6], [-9.91, -2.78, 14.9], [-8.1, -1.63, 17.5], [-2.7, -4.44, 17.79], [-8.1, -2.24, 19.86], [-9.91, -3.83, 20.16], [-8.1, -0.58, 22.76], [-2.7, -6.58, 23.05], [-8.1, -4.38, 25.12], [-9.91, -2.78, 25.42], [-8.01, -1.59, 27.88], [-2.6, -4.49, 28.43], [-8.0, -2.6, 30.59], [-9.6, -4.18, 30.48], [-6.11, 0.34, 44.33], [-6.61, -1.67, 44.08], [-7.87, -0.67, 42.5], [-5.96, 0.4, 42.2], [-5.63, -1.1, 40.59], [-7.82, -0.65, 40.27], [-7.49, -2.16, 38.69], [-5.57, -1.08, 38.37], [-6.78, -0.07, 36.78], [-7.44, -2.15, 36.46], [-4.53, -0.49, 34.87], [-6.72, -0.06, 34.54], [-6.39, -1.56, 33.05], [-7.04, -3.63, 32.66], [-7.14, -5.33, 44.33], [-4.04, 1.48, 44.08], [-5.3, 2.48, 42.5], [-6.99, -5.27, 42.2], [-6.66, -6.77, 40.59], [-5.25, 2.5, 40.27], [-4.92, 0.99, 38.69], [-6.6, -6.75, 38.37], [-7.81, -5.74, 36.78], [-4.87, 1.01, 36.46], [-5.55, -6.17, 34.88], [-7.75, -5.71, 34.54], [-3.81, 1.61, 33.03], [-4.54, -0.47, 32.61], [-7.65, 2.86, 44.33], [-8.15, 0.85, 44.08], [-2.21, -2.56, 42.5], [-7.51, 2.92, 42.2], [-7.17, 1.42, 40.59], [-2.16, -2.54, 40.27], [-1.83, -4.05, 38.69], [-7.11, 1.44, 38.37], [-1.12, -1.96, 36.77], [-1.77, -4.03, 36.46], [-6.07, 2.03, 34.85], [-1.07, -1.93, 34.52], [-7.9, 0.92, 33.05], [-8.62, -1.14, 32.58], [-8.68, -2.81, 44.33], [-9.18, -4.82, 44.08], [-10.45, -3.82, 42.5], [-8.54, -2.75, 42.2], [-8.2, -4.25, 40.59], [-10.39, -3.8, 40.27], [-6.46, 3.51, 38.69], [-8.14, -4.23, 38.37], [-9.36, -3.22, 36.78], [-6.41, 3.53, 36.46], [-7.09, -3.64, 34.88], [-9.31, -3.21, 34.53], [-8.92, -4.68, 33.03], [-5.99, 2.07, 32.63], [-4.56, -2.18, 44.33], [-5.06, -4.19, 44.08], [-6.33, -3.19, 42.5], [-4.42, -2.12, 42.2], [-4.08, -3.62, 40.59], [-6.27, -3.17, 40.27], [-5.95, -4.68, 38.69], [-4.03, -3.6, 38.37], [-5.23, -2.59, 36.78], [-5.89, -4.66, 36.47], [-2.97, -3.01, 34.85], [-5.17, -2.56, 34.55], [-4.8, -4.05, 33.07], [-5.51, -6.11, 32.7], [-1.99, 0.97, 44.33], [-2.49, -1.04, 44.08], [-3.76, -0.04, 42.5], [-1.85, 1.03, 42.2], [-1.51, -0.47, 40.59], [-3.7, -0.02, 40.27], [-3.37, -1.53, 38.69], [-1.45, -0.45, 38.37], [-2.67, 0.56, 36.78], [-3.31, -1.51, 36.46], [-0.42, 0.13, 34.85], [-2.62, 0.58, 34.54], [-2.29, -0.89, 33.05], [-2.91, -2.94, 32.56], [-3.02, -4.7, 44.33], [-3.52, -6.71, 44.08], [-4.79, -5.71, 42.5], [-2.88, -4.64, 42.2], [-2.54, -6.14, 40.59], [-4.73, -5.69, 40.27], [-4.4, -7.2, 38.69], [-9.69, -1.71, 38.37], [-3.69, -5.11, 36.78], [-4.35, -7.19, 36.46], [-8.64, -1.14, 34.85], [-3.61, -5.09, 34.53], [-3.31, -6.61, 33.04], [-0.41, 0.13, 32.57]], "relaxed_positions_A": [[-4.5, -1.76, 6.87], [-6.3, -0.16, 7.18], [-4.5, -2.35, 9.22], [-6.3, -3.95, 9.52], [-4.5, -0.58, 12.24], [-6.3, -2.17, 12.53], [-4.5, -4.38, 14.6], [-6.3, -2.78, 14.9], [-4.5, -1.63, 17.5], [-6.3, -0.03, 17.79], [-4.5, -2.24, 19.86], [-6.3, -3.83, 20.16], [-4.5, -0.58, 22.76], [-6.3, -2.17, 23.05], [-4.5, -4.38, 25.12], [-6.3, -2.78, 25.42], [-4.55, -1.73, 28.12], [-6.32, -0.16, 28.48], [-4.45, -2.07, 30.65], [-5.51, -4.3, 30.52], [-4.5, 2.65, 6.87], [-9.9, -4.57, 7.18], [-4.5, 2.06, 9.22], [-6.3, 0.46, 9.52], [-8.1, -4.99, 12.24], [-6.3, 2.24, 12.53], [-4.5, 0.03, 14.6], [-6.3, 1.63, 14.9], [-8.1, -6.03, 17.5], [-9.91, -4.44, 17.79], [-4.5, 2.17, 19.86], [-6.3, 0.58, 20.16], [-8.1, -4.99, 22.76], [-6.3, 2.24, 23.05], [-4.5, 0.03, 25.12], [-6.3, 1.63, 25.42], [-8.27, -5.93, 27.82], [-10.05, -4.29, 28.12], [-4.76, 2.61, 30.23], [-6.98, 0.26, 30.97], [-0.9, -1.76, 6.87], [-2.7, -0.16, 7.18], [-8.1, 2.06, 9.22], [-2.7, -3.95, 9.52], [-0.9, -0.58, 12.24], [-2.7, -2.17, 12.53], [-8.1, 0.03, 14.6], [-2.7, -2.78, 14.9], [-0.9, -1.63, 17.5], [-2.7, -0.03, 17.79], [-8.1, 2.17, 19.86], [-2.7, -3.83, 20.16], [-0.9, -0.58, 22.76], [-2.7, -2.17, 23.05], [-8.1, 0.03, 25.12], [-2.7, -2.78, 25.42], [-0.96, -1.65, 28.27], [-2.85, -0.08, 28.18], [-0.92, -1.96, 30.69], [-3.11, -4.8, 30.65], [-4.5, -6.17, 6.87], [-6.3, -4.57, 7.18], [-4.5, -6.76, 9.22], [-2.7, 0.46, 9.52], [-4.5, -4.99, 12.24], [-6.3, -6.58, 12.53], [-0.9, 0.03, 14.6], [-2.7, 1.63, 14.9], [-4.5, -6.03, 17.5], [-6.3, -4.44, 17.79], [-4.5, -6.64, 19.86], [-2.7, 0.58, 20.16], [-4.5, -4.99, 22.76], [-6.3, -6.58, 23.05], [-0.9, 0.03, 25.12], [-2.7, 1.63, 25.42], [-4.48, -5.86, 27.36], [-6.23, -4.48, 28.24], [-4.98, -7.34, 30.61], [-3.43, 0.6, 30.36], [-8.11, -1.76, 6.87], [-2.7, -4.57, 7.18], [-8.1, -2.35, 9.22], [-9.9, -3.95, 9.52], [-8.1, -0.58, 12.24], [-2.7, -6.58, 12.53], [-8.1, -4.38, 14.6], [-9.91, -2.78, 14.9], [-8.1, -1.63, 17.5], [-2.7, -4.44, 17.79], [-8.1, -2.24, 19.86], [-9.91, -3.83, 20.16], [-8.1, -0.58, 22.76], [-2.7, -6.58, 23.05], [-8.1, -4.38, 25.12], [-9.91, -2.78, 25.42], [-7.97, -1.75, 27.95], [-2.59, -4.62, 28.37], [-8.03, -2.58, 30.54], [-9.6, -4.21, 30.44], [-6.11, 0.35, 44.31], [-6.61, -1.66, 44.06], [-7.87, -0.66, 42.48], [-5.96, 0.42, 42.18], [-5.63, -1.09, 40.57], [-7.82, -0.64, 40.25], [-7.49, -2.15, 38.67], [-5.57, -1.07, 38.35], [-6.78, -0.06, 36.75], [-7.44, -2.13, 36.44], [-4.53, -0.48, 34.84], [-6.74, -0.04, 34.53], [-6.4, -1.54, 33.04], [-7.04, -3.61, 32.64], [-7.14, -5.32, 44.31], [-4.04, 1.49, 44.06], [-5.3, 2.49, 42.48], [-6.99, -5.25, 42.18], [-6.66, -6.76, 40.57], [-5.25, 2.51, 40.25], [-4.92, 1.0, 38.67], [-6.6, -6.74, 38.35], [-7.81, -5.72, 36.76], [-4.87, 1.02, 36.44], [-5.54, -6.15, 34.85], [-7.76, -5.7, 34.54], [-3.79, 1.62, 33.03], [-4.53, -0.45, 32.59], [-7.65, 2.87, 44.31], [-8.15, 0.86, 44.06], [-2.21, -2.55, 42.48], [-7.51, 2.94, 42.18], [-7.17, 1.43, 40.57], [-2.16, -2.53, 40.25], [-1.83, -4.04, 38.67], [-7.11, 1.45, 38.35], [-1.12, -1.95, 36.75], [-1.78, -4.02, 36.44], [-6.07, 2.04, 34.82], [-1.07, -1.92, 34.52], [-7.92, 0.94, 33.03], [-8.64, -1.14, 32.55], [-8.68, -2.8, 44.31], [-9.18, -4.81, 44.06], [-10.45, -3.81, 42.48], [-8.54, -2.73, 42.18], [-8.2, -4.24, 40.57], [-10.39, -3.79, 40.25], [-6.46, 3.52, 38.67], [-8.14, -4.22, 38.35], [-9.36, -3.21, 36.75], [-6.41, 3.54, 36.44], [-7.09, -3.63, 34.85], [-9.31, -3.19, 34.53], [-8.92, -4.67, 33.02], [-5.99, 2.07, 32.62], [-4.56, -2.17, 44.31], [-5.06, -4.18, 44.06], [-6.33, -3.18, 42.48], [-4.42, -2.1, 42.18], [-4.08, -3.61, 40.57], [-6.27, -3.16, 40.25], [-5.95, -4.67, 38.67], [-4.03, -3.59, 38.35], [-5.24, -2.58, 36.75], [-5.89, -4.65, 36.45], [-2.96, -2.99, 34.83], [-5.18, -2.55, 34.53], [-4.81, -4.03, 33.05], [-5.5, -6.1, 32.68], [-1.99, 0.98, 44.31], [-2.49, -1.03, 44.06], [-3.76, -0.03, 42.48], [-1.85, 1.05, 42.18], [-1.51, -0.46, 40.57], [-3.7, -0.01, 40.25], [-3.37, -1.52, 38.67], [-1.45, -0.44, 38.35], [-2.67, 0.57, 36.75], [-3.32, -1.5, 36.44], [-0.41, 0.14, 34.84], [-2.62, 0.6, 34.53], [-2.27, -0.86, 33.04], [-2.92, -2.9, 32.55], [-3.02, -4.69, 44.31], [-3.52, -6.7, 44.06], [-4.79, -5.7, 42.48], [-2.88, -4.62, 42.18], [-2.54, -6.13, 40.57], [-4.73, -5.68, 40.25], [-4.4, -7.19, 38.67], [-9.69, -1.7, 38.35], [-3.69, -5.1, 36.75], [-4.35, -7.17, 36.44], [-8.65, -1.12, 34.84], [-3.62, -5.07, 34.52], [-3.3, -6.61, 33.05], [-0.39, 0.15, 32.57]], "largest_force_eV_per_A": 0.078}, "notes_on_the_results": {"warnings": ["The Fermi level has reached r²SCAN's own conduction band, whose carriers hold it back, so the barriers are less sure. The edges are read just behind the relaxed atoms."]}, "run_times": ["structure search with the learned potential PET-MAD and D3 (198 atoms): 330 s on 16 vCPUs (Intel Xeon).", "r²SCAN+rVV10 potentials and edges of a bulk crystal in our DFT code (8 atoms): 6 s on 16 vCPUs (Intel Xeon).", "HSE06 band edges of a bulk crystal in our DFT code (8 atoms): 6 s on 16 vCPUs (AMD EPYC).", "r²SCAN+rVV10 relaxation of a slab in our DFT code, 3 runs (98 to 198 atoms): 93 to 1,467 s each on 16 vCPUs (AMD EPYC, Intel Xeon).", "r²SCAN+rVV10 single point of a slab in our DFT code (198 atoms): 281 s on 60 vCPUs (AMD EPYC).", "r²SCAN+rVV10 single point of a slab in our DFT code, 2 runs (98 to 100 atoms): 108 to 171 s each on 16 vCPUs (AMD EPYC, Intel Xeon)."]}